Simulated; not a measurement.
{"property": "how strain changes a point defect's energies", "host": "β-Si3N4", "formula": "Si3N4", "defect": "an interstitial Ti", "symbol": "Ti_i", "method": "Plane-wave PAW DFT, in a supercell of 168 sites with one k-point away from Γ, Gaussian smearing of 0.01 eV and no symmetry, at 0 K and without vibrations, dispersion or spin–orbit coupling. Each charge starts from its own lowest site, structure and spin, which a search of many sites, rebonded shapes and random moves had found in r²SCAN and HSE06, without strain. HSE06 relaxed the atoms to 0.005 eV/Å without strain, and to 0.01 at each strain of the series. DD-r²SCAN and r²SCAN each moved the atoms again, without strain. Each method has its own lattice and elastic constants, and its cutoff's middle is 510 eV in HSE06, 570 eV in DD-r²SCAN and 570 eV in r²SCAN. DD-r²SCAN is a dielectric-dependent global hybrid on r²SCAN, whose 24.8% of exact exchange is the inverse of r²SCAN's optical permittivity. Each relaxed cell was searched for lower electronic states, with an open shell's net spin held. A strained one starts from the unstrained structure and magnetic order, so another form may come lower under strain. Dipoles come from the stress less the perfect supercell's, averaged over the defect's own symmetry. Charged formation energies have Kumagai and Oba's correction, with r²SCAN's static permittivity and its slope in the strain. Their dipoles take the band edge's own slope, in place of the program's estimated offset.", "known_error": "Against measurements, and as a share of their mean size, HSE06 missed the volumes of 12 dopants in Si, Ge, GaAs and diamond by 20% on average, the pressure shifts of 16 levels in Si, Ge, GaAs and InP by 19%, and the traceless dipoles of 6 defects in Si and diamond by 26%, with every clear sign right. Most of those levels' shifts are largely the band's own. No other host was checked, and so no oxide or nitride.", "definitions": "Strain and stress are positive in tension. The conventional cell's a lies along x and its b in the plane of x and y, and tensors are listed as xx, yy, zz, yz, xz and xy. The elastic dipole is minus the formation energy's slope in the strain, with the atoms' chemical potentials fixed. The relaxation volume is that energy's slope in the pressure, where 1 Å³ is 6.24 meV/GPa. It's the crystal's change of volume at a fixed number of sites. An atom's listed neighbours are only its nearest, and may leave out bonds that are over about a tenth longer. A charged defect's values depend on where its electrons go, and have the Fermi level tied to the valence band's top unless they name the conduction band. Where a strain splits either edge, dipoles and slopes take its mean, while the series takes the highest valence state and the lowest conduction one. Under biaxial strain the crystal is a film on the named plane with a free face, and under uniaxial stress a bar along the named direction with free sides, both by linear elasticity. The values hold only for the printed form and its copies under the host's symmetry. Any form on an unlike site or along an unlike bond wasn't strained, though it can lie close in energy and have slopes of the other sign.", "notes": ["By the search it can also take the charge -2, at which it wasn't strained.", "All the methods share a supercell and k-point that needn't have the host's symmetry. Where an unpaired electron has nearly equal orbitals to choose from, that can pick one or turn the dipole."], "host_crystal": {"space_group": "P6_3/m", "a_b_c_Å": {"HSE06": [7.598, 7.598, 2.903], "DD-r²SCAN": [7.566, 7.566, 2.892], "r²SCAN": [7.605, 7.605, 2.906]}, "volume_per_atom_Å3": {"HSE06": 10.36, "DD-r²SCAN": 10.24, "r²SCAN": 10.4}, "bulk_modulus_GPa": {"HSE06": 257, "DD-r²SCAN": 269, "r²SCAN": 254}, "elastic_constants_in_HSE06_GPa": {"C11": 439, "C12": 199, "C13": 116, "C33": 571, "C44": 109, "C66": 120}, "band_gap_eV": {"HSE06": 5.78, "DD-r²SCAN": 7.01, "r²SCAN": 4.99}, "gap_under_pressure_meV_per_GPa": {"HSE06": 13.8, "DD-r²SCAN": 14.1, "r²SCAN": 14.4}, "dipole_to_add_per_unit_charge_for_the_conduction_band_in_HSE06_eV": [-4.3, -4.3, 21.1, 0.0, 0.0, 0.0]}, "states": [{"charge": 2, "net_spin_μB": 2, "structure_in_HSE06": {"point_group_within_0.04_Å": "-3", "in_words": "One Ti lies between the sites, with 6 N at 2.38 to 2.39 Å and 6 Si at 2.84 Å. The largest moments, in μB, are 1.66 on Ti.", "nearest_atoms_Å": ["Ti 0.00 0.00 0.00", "N 2.27 -0.20 -0.71", "N 0.96 -2.06 0.71", "N -2.27 0.20 0.71", "N -0.96 2.06 -0.71", "N 1.30 1.87 0.71", "N -1.30 -1.87 -0.71", "Si 2.48 -1.16 0.75", "Si 2.24 1.57 -0.75", "Si -0.24 2.73 0.75", "Si 0.24 -2.73 -0.75", "Si -2.48 1.16 -0.75", "Si -2.25 -1.57 0.75"]}, "Bader_charges_and_volumes_in_HSE06": "Ti +1.53 e and 11.4 Å³; the perfect host's N -2.39 e and 15.7 Å³; the perfect host's Si +3.19 e and 3.2 Å³", "elastic_dipole_eV": {"HSE06": [5.8, 5.8, 1.3, 0.0, 0.0, 0.0], "DD-r²SCAN": [6.6, 6.6, 0.9, 0.0, 0.0, 0.0], "r²SCAN": [5.8, 5.8, 1.8, 0.0, 0.0, 0.0]}, "relaxation_volume_Å3": {"HSE06": 2.8, "DD-r²SCAN": 2.9, "r²SCAN": 2.9}, "relaxation_volume_with_the_Fermi_level_at_the_conduction_band_Å3": {"HSE06": 7.2, "DD-r²SCAN": 7.4, "r²SCAN": 7.5}, "slopes_of_the_formation_energy": {"meV_per_%_of_biaxial_strain": {"(0 0 1)": {"HSE06": -110, "DD-r²SCAN": -129, "r²SCAN": -108}}, "meV_per_%_of_strain_under_uniaxial_stress": {"[1 0 0]": {"HSE06": -32, "DD-r²SCAN": -37, "r²SCAN": -31}}}}, {"charge": 1, "net_spin_μB": 3, "structure_in_HSE06": {"point_group_within_0.04_Å": "-3", "in_words": "One Ti lies between the sites, with 6 N at 2.43 Å and 6 Si at 2.82 Å. The largest moments, in μB, are 2.22 on Ti.", "nearest_atoms_Å": ["Ti 0.00 0.00 0.00", "N 1.33 1.90 0.72", "N -1.33 -1.90 -0.72", "N 2.31 -0.20 -0.72", "N 0.98 -2.10 0.72", "N -2.31 0.20 0.72", "N -0.98 2.10 -0.72", "Si -2.46 1.15 -0.75", "Si -2.23 -1.55 0.75", "Si 2.46 -1.15 0.75", "Si 2.23 1.55 -0.75", "Si 0.23 -2.71 -0.75", "Si -0.23 2.71 0.75"]}, "Bader_charges_and_volumes_in_HSE06": "Ti +1.03 e and 14.4 Å³", "elastic_dipole_eV": {"HSE06": [4.5, 4.5, 4.2, 0.0, 0.0, 0.0], "DD-r²SCAN": [5.4, 5.4, 3.5, 0.0, 0.0, 0.0], "r²SCAN": [4.8, 4.8, 4.5, 0.0, 0.0, 0.0]}, "relaxation_volume_Å3": {"HSE06": 2.8, "DD-r²SCAN": 2.9, "r²SCAN": 3.0}, "relaxation_volume_with_the_Fermi_level_at_the_conduction_band_Å3": {"HSE06": 5.0, "DD-r²SCAN": 5.1, "r²SCAN": 5.3}, "slopes_of_the_formation_energy": {"meV_per_%_of_biaxial_strain": {"(0 0 1)": {"HSE06": -74, "DD-r²SCAN": -94, "r²SCAN": -79}}, "meV_per_%_of_strain_under_uniaxial_stress": {"[1 0 0]": {"HSE06": -21, "DD-r²SCAN": -27, "r²SCAN": -23}}}}], "levels": [{"transition": "(+2/+1)", "above_the_valence_band_eV": {"HSE06": 2.78, "DD-r²SCAN": 3.36, "r²SCAN": 2.04}, "growth_of_its_distance_from_the_valence_band_meV_per_GPa": {"HSE06": 0, "DD-r²SCAN": 0, "r²SCAN": 1}, "growth_of_its_distance_from_the_conduction_band_meV_per_GPa": {"HSE06": 14, "DD-r²SCAN": 14, "r²SCAN": 14}}], "agreement_of_the_methods": "Each of the defect's volumes and slopes has 3 methods. Of the 9 that aren't close to zero, they agree on every sign, and their range is a median 7% of the largest size.", "series_in_HSE06": {"hydrostatic_pressure": {"volume_change_%": [-1.5, 0.0, 1.5], "pressure_GPa": [3.96, 0.0, -3.74], "band_gap_eV": [5.837, 5.784, 5.731], "charge_+2": {"change_in_formation_energy_meV": [66, 0, -63], "the_same_at_the_conduction_band_meV": [172, 0, -169], "mean_distance_from_Ti_to_its_6_nearest_N_Å": [2.375, 2.385, 2.396]}, "charge_+1": {"change_in_formation_energy_meV": [68, 0, -65], "the_same_at_the_conduction_band_meV": [121, 0, -117], "mean_distance_from_Ti_to_its_6_nearest_N_Å": [2.417, 2.428, 2.439]}, "(+2/+1)_above_the_valence_band_eV": [2.782, 2.78, 2.779]}, "biaxial_strain_on_(0 0 1)": {"strain_%": [-2.0, -1.0, 0.0, 1.0, 2.0], "stress_GPa": [-12.24, -6.02, 0.0, 5.8, 11.34], "volume_change_per_unit_strain": 1.59, "band_gap_eV": [5.433, 5.61, 5.784, 5.918, 5.763], "rise_of_the_valence_top_beyond_its_mean_slope_meV": [2, 1, 0, 1, 4], "charge_+2": {"change_in_formation_energy_meV": [238, 113, 0, -101, -187], "the_same_at_the_conduction_band_meV": [-464, -234, 0, 167, -228], "mean_distance_from_Ti_to_its_6_nearest_N_Å": [2.346, 2.366, 2.385, 2.405, 2.425]}, "charge_+1": {"change_in_formation_energy_meV": [167, 78, 0, -68, -126], "the_same_at_the_conduction_band_meV": [-184, -96, 0, 66, -146], "mean_distance_from_Ti_to_its_6_nearest_N_Å": [2.386, 2.407, 2.428, 2.449, 2.47]}, "(+2/+1)_above_the_valence_band_eV": [2.709, 2.744, 2.78, 2.813, 2.841]}, "uniaxial_stress_along_[1 0 0]": {"strain_%": [-1.0, 0.0, 1.0], "stress_GPa": [-3.38, 0.0, 3.43], "volume_change_per_unit_strain": 0.46, "band_gap_eV": [5.732, 5.784, 5.831], "charge_+2": {"change_in_formation_energy_meV": [44, 0, -19], "the_same_at_the_conduction_band_meV": [-60, 0, 75], "mean_distance_from_Ti_to_its_6_nearest_N_Å": [2.38, 2.385, 2.391]}, "charge_+1": {"change_in_formation_energy_meV": [30, 0, -13], "the_same_at_the_conduction_band_meV": [-22, 0, 34], "mean_distance_from_Ti_to_its_6_nearest_N_Å": [2.422, 2.428, 2.434]}, "(+2/+1)_above_the_valence_band_eV": [2.766, 2.78, 2.786]}}, "run_times": ["HSE06 relaxation and search for lower states of the perfect supercell, in the DFT code (168 atoms): 25 s on one H200.", "HSE06 relaxation and search for lower states, in the DFT code, 2 runs (169 atoms): 24 to 29 s each on one H200.", "HSE06 relaxations and searches for lower states under strain of the perfect supercell, in the DFT code, 3 runs (168 atoms): 36 to 72 s each on one H200.", "HSE06 relaxations and searches for lower states under strain, in the DFT code, 2 runs (169 atoms): 137 to 142 s each on one H200.", "DD-r²SCAN relaxation and search for lower states of the perfect supercell, in the DFT code (168 atoms): 33 s on one H100.", "DD-r²SCAN relaxation and search for lower states, in the DFT code, 2 runs (169 atoms): 32 to 37 s each on one H200.", "r²SCAN relaxation and search for lower states of the perfect supercell, in the DFT code (168 atoms): 95 s on 8 vCPUs (AMD EPYC).", "r²SCAN relaxation and search for lower states, in the DFT code, 2 runs (169 atoms): 151 to 309 s each on 8 vCPUs (AMD EPYC, Intel Xeon)."]}